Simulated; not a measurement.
{"formula": "MoO(AsF6)F3", "space_group": "P2_1/c", "property": "a calculation that gave no result", "of": {"calculation": "the study of a defect", "settings": {"put": "vacancy", "on": "O", "light": true}}, "method": {"name": "the study of a defect, for the crystal as relaxed in r²SCAN+rVV10", "program": "VASP 6.6.1"}, "notes": ["The remaining notes are on the crystal's structure and ground state.", "In a wide-gap oxide of Ti, V, Nb, Ta, Mo or W, the gap in r²SCAN+rVV10 is typically 0 to 15% below the measured edge of absorption, by our tests."], "structure": {"cell": {"a": 7.089, "b": 9.907, "c": 11.312, "beta": 126.25}, "sites": [["Mo", "4e", 0.0223, 0.1849, 0.1647], ["As", "4e", 0.3931, 0.0102, 0.6897], ["O", "4e", 0.2434, 0.746, 0.4196], ["F", "4e", 0.0133, 0.5134, 0.2979], ["F", "4e", 0.0325, 0.142, 0.0118], ["F", "4e", 0.173, 0.2507, 0.3496], ["F", "4e", 0.1683, 0.1391, 0.6498], ["F", "4e", 0.1918, 0.6111, 0.1505], ["F", "4e", 0.2826, 0.0179, 0.5089], ["F", "4e", 0.4039, 0.115, 0.2793], ["F", "4e", 0.4182, 0.6385, 0.7718], ["F", "4e", 0.4917, 0.0088, 0.8691]], "relaxed_in": "r²SCAN+rVV10", "starting_structure": "a guess, made by putting other elements into another crystal's structure, and relaxing or resizing it with learned potentials"}, "ground_state": {"method": "r²SCAN+rVV10", "program": "our DFT code", "energy_above_hull_meV_per_atom": 0, "magnetic_order": "none"}, "notes_on_the_results": {"notes": ["Its levels aren't settled, since at a charge of +2 and 0 a run didn't finish or didn't settle."]}, "run_times": {"this_calculation": ["Our DFT code, r²SCAN single point, 2 runs (48 atoms): 10 s (16 k-points) and 29 s (72 k-points) on 16 vCPUs (AMD EPYC).", "Our DFT code, r²SCAN single point with band energies, 3 runs (48 atoms): from 13 s (36 k-points, bands at 4 k-points) to 35 s (16 k-points, bands at 69 k-points) on 16 vCPUs (AMD EPYC), summing to 74 s.", "Our DFT code, HSE06 single point with band energies (48 atoms, 12 k-points, bands at 1 k-point): 4.6 min on 16 vCPUs (AMD EPYC).", "Our DFT code, r²SCAN DFPT Γ-point phonons, permittivity and Born charges with their ground state (48 atoms, 16 k-points, further k-points of its own for the field's response): 2.3 min on 16 vCPUs (AMD EPYC)."]}}